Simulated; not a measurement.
{"formula": "Fr2PdAs2", "space_group": "Cmcm", "property": "Bader charges", "method": {"name": "r²SCAN+rVV10, with Bader's analysis of the density", "program": "our DFT code", "known_error": "In our tests on over 100 crystals, our DFT code's and VASP's mean charges of an element differed by 0.01 e in the median, and by about 0.3 e at most, in perchlorates, where our DFT code's match a calculation with all the electrons."}, "notes": ["A Bader charge is not an oxidation state: in a salt it's usually smaller, and in an alloy it also counts how the atoms share the space.", "Our own script averages the atoms' charges, and gives any maximum of the density on a bond between two like atoms of a non-metal or metalloid to those atoms.", "The values leave out spin–orbit coupling.", "The remaining notes are on the crystal's structure and ground state.", "Nearly all the compounds of Fr from which the hull is built are copies of like elements' compounds, so a missing competing phase is likelier than usual."], "caution": "The crystal's structure or ground state is in some doubt; see the notes after the results.", "structure": {"cell": {"a": 7.156, "b": 15.13, "c": 6.403}, "sites": [["Fr", "4c", 0, 0.2096, 0.25], ["Fr", "4c", 0, 0.5899, 0.25], ["Pd", "4a", 0, 0, 0], ["As", "8g", 0.1678, 0.9002, 0.25]], "relaxed_in": "r²SCAN+rVV10", "starting_structure": "a guess, made by putting other elements into another crystal's structure, with its cell estimated from like compounds, by learned potentials and a fit to DFT's volumes"}, "values": {"mean_charges_e": {"Fr": 0.73, "Pd": -0.28, "As": -0.59}, "mean_basin_volumes_Å3": {"Fr": 42.2, "Pd": 22.5, "As": 33.2}}, "ground_state": {"method": "r²SCAN+rVV10", "program": "our DFT code", "energy_above_hull_meV_per_atom": 0, "magnetic_order": "none"}, "notes_on_the_results": {"notes": ["The remaining notes are on the crystal's structure and ground state.", "At its size, the gap in r²SCAN+rVV10 is typically 20 to 40% too narrow, by our tests, and can be under half the real one."]}, "run_times": {"this_property": ["Our DFT code, r²SCAN+rVV10 single point with Bader charges (10 atoms, 120 k-points): 80 s on 4 vCPUs (Intel Xeon)."]}}